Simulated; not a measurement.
{"film": "amorphous In–Zn oxide (In:Zn = 1:2)", "defect": "an oxygen vacancy", "series": "Oxygen vacancies in amorphous In–Zn oxide (In:Zn = 1:2), from site to site", "method": "Plane-wave PAW DFT in our DFT code, at the one k-point (¼, ¼, ¼) and at the film's own fixed lattice. r²SCAN found the structures, with the middle of a smooth cutoff at 330 eV in the searches and then at 540 eV. HSE06, DD-PBE0 and HISS are single points at those structures, at 510 eV. DD-PBE0 has 1/ε∞ = 0.249 of exact exchange, by the film's calculated ε∞, and HISS is a double range-separated hybrid. An even number of electrons was relaxed without spin, and then tested for a lower magnetic state in r²SCAN, but in the hybrids only at saddles with a narrow gap. \"HSE06, relaxed\" is no single point, but has each structure converged again in HSE06. At each charge DFT relaxed starting structures about the site, and for a full shell that stayed there a learned potential proposed more. The lowest form at the site was taken, which needn't be the lowest in the cell. Where hops were searched, it then settled, step by step, into any lower minimum that it reaches with its electrons kept, either over less than 0.2 eV or, if that minimum is no hop away, by a way no higher than its lowest hop. Values are for the settled form unless they say otherwise. A vacancy lies at that O site of the perfect film which is left over when all O are matched to those by the least movement, so it can move while trapped electrons stay on some of the same metals. An ionised one often settles at another site, and its main level then includes that move. Annealing, which wasn't done, would let an ionised one find lower sites and the glass close up further about it, and so raise its levels. A hop moves an O or H by over 1.5 Å to another site, or changes what an H is bonded to. It keeps any trapped electrons at every minimum and saddle on its way, and in r²SCAN has a barrier back of at least 0.15 eV. Its barrier is r²SCAN's highest saddle over the start, with no zero-point energy or correction for images. Where it has several, those within 0.1 eV of that one were tested too, and some lower ones, as where its prefactor is large. Its rate adds the waiting time over any of them that lengthens the wait by a quarter or more in some method. An untested one may still be the slowest. A rate is along that one way, and counts no time in any minimum but the start. A hop's end may fall further. A single hop may be undone, so these aren't the activation energies of diffusion. Climbing-image nudged elastic bands (NEBs) ran towards the likeliest neighbouring minima. A saddle was sought at each hump, and any that converged was relaxed down both sides, until saddles, or NEBs with no hump, joined the two ends, or a few rounds had run. The lowest hops found are given, with each sort of end in turn. Rates are from harmonic transition-state theory with quantum modes and no thermal expansion, times Skodje and Truhlar's tunnelling factor for a parabolic barrier. A prefactor is one saddle's rate divided by exp(−barrier/kT), so it includes the zero-point energy, which the barrier leaves out. Every method's rate has r²SCAN's prefactor, in which any other mode within 15 cm⁻¹ of zero counts as 15. The modes are the whole cell's, at the lower cutoff. Structures and charges are r²SCAN's. In, Ga and Zn count as bonded to O within 2.65, 2.35 and 2.5 Å, and to H within 2.45, 2.2 and 2.25. A bond to O is broken or made if it passes that by 0.15 Å on both sides. Coordinates are in Å from the O, the vacant site, the H or the middle of two H.", "film's_making": "The film is modelled by 7 cubic, periodic and stoichiometric cells of 156 atoms, with no surface and no hydrogen of their own. A learned potential cooled each from a melt, at 10 K/ps from 1,900 to 700 K, at no pressure. 1 more of this film's cells was dropped for beginning to crystallise. r²SCAN relaxed the cells to zero pressure, though a cube keeps a shear stress of about 1 GPa, and aged them: it put a vacancy (neutral, and +2) or a proton at each O, or a hydride beside each metal atom, relaxed, undid that and relaxed again, and kept any form that was over 0.04 eV lower with no O–O or metal–metal bond. A wider search can still find lower ones. A sputtered or ALD film isn't made so, and its structure may differ.", "known_errors": "At 34 sites r²SCAN's search was repeated with twice the effort and another seed. Of their 50 lowest barriers, 37 stayed within 0.05 eV. The rest moved by a median of 24%, and three several-fold, mostly as the defect began in another form. At the full cutoff and with opposite finite differences, 12 hops' r²SCAN prefactors moved by 0.08 of a decade (root mean square; 20%), but the harmonic approximation itself wasn't tested. Converged again in cells eight times as large, in r²SCAN at the lower cutoff, 61 barriers moved by 0.10 eV (root mean square; 12% of their mean), and most where the defect rearranges the film widely. Nine more had saddles whose filled level lay over r²SCAN's conduction edge or within 0.3 eV of it, and at least four of those ionised. Even with their electrons kept at the defect, the nine fell by 25% on average (17% in HSE06 at those structures), and two by over 75%. At the same structures, 31 r²SCAN barriers differed in VASP by 0.05 eV (root mean square; 6%). Against the RPA at the same structures, 36 barriers of defects with H were on average 12% lower in r²SCAN, and 7 to 8% in HSE06 and DD-PBE0, while HISS's scattered by 12%. For 24 of bare vacancies, the root mean square difference was 5% in HSE06 and DD-PBE0, 10% in r²SCAN and 14% in HISS. ", "lab_check": "We found no measured barrier or rate that is known to be this defect's, so these values are unchecked. Models of films' anneals and transistors' drift that were built on like calculations have missed their tests against measurements.", "cell": {"atoms": "In24 Zn48 O84", "side_Å": 12.61, "film's_density_g/cm³": 6.17}, "site": "cell 6, site 130 (Zn3), an O that was chosen at random, apart from its cell's others", "charges": [{"charge": "+2", "start": {"vacant_O_site_in_the_perfect_film": {"its_metals_(and_how_many_O_each_has)": "Zn at 1.86 Å (4 O), Zn at 1.90 Å (4 O), Zn at 1.90 Å (4 O)", "Bader_charge_e": -1.26, "electron's_potential_energy_over_the_mean_at_O_eV": 0.43}}, "search": "11 relaxations at neighbouring places, 20 NEBs and 22 saddles", "hops": [{"hop": "the vacancy moves", "saddles_on_the_way": 3, "at_the_highest": "a rearrangement on the way", "film's_change": {"furthest_move": "O by 1.73 Å", "move_over_0.5_Å": "2 O", "bonds_broken": "2 In–O", "bonds_made": "1 In–O and 3 Zn–O"}, "saddle": {"its_unstable_mode_moves_most": "O", "moving_O's_metals": "Zn at 1.94 Å (5 O), Zn at 1.94 Å (4 O), In at 2.07 Å (5 O)", "atoms_within_3.5_Å_of_the_moving_O_xyz": "O 0.00 0.00 0.00; Zn 1.50 -1.23 -0.10; Zn 0.22 0.89 -1.71; In -1.75 0.15 1.10; O 1.22 -0.69 -2.46; O 0.03 2.66 -1.01; O 1.53 -1.38 1.96; Zn 1.14 0.38 2.59; O -1.86 -1.86 1.63; O -0.71 0.26 3.02; O 0.30 -3.11 -0.18; O -2.53 2.02 0.73; O -1.16 0.75 -3.19", "imaginary_wavenumber_cm⁻¹": 82}, "end": {"metals_about_the_emptied_site": "In3Zn"}, "end_over_the_start_eV": {"r²SCAN": 0.08, "HSE06": 0.08, "DD-PBE0": 0.09, "HISS": 0.11, "HSE06, relaxed": 0.07}, "barrier_eV": {"r²SCAN": 0.24, "HSE06": 0.21, "DD-PBE0": 0.22, "HISS": 0.18, "HSE06, relaxed": 0.21}, "barrier's_range_across_methods": {"eV": 0.07, "percent_of_their_mean": 32}, "zero-point_change_eV": -0.01, "other_saddles_that_slow_it": [{"over_r²SCAN's_highest_eV": {"r²SCAN": -0.1, "HSE06": -0.09, "DD-PBE0": -0.09, "HISS": -0.05}, "imaginary_wavenumber_cm⁻¹": 60, "zero-point_change_eV": -0.01, "prefactor_THz": {"100 °C": 8.0, "250 °C": 7.9, "400 °C": 7.9}}], "rates": {"100 °C": {"prefactor_THz": 13.0, "log10_of_the_rate_per_second": {"r²SCAN": 9.8, "HSE06": 10.2, "DD-PBE0": 10.2, "HISS": 10.6, "HSE06, relaxed": 10.2}, "range_in_decades": 0.8}, "250 °C": {"prefactor_THz": 14.0, "log10_of_the_rate_per_second": {"r²SCAN": 10.7, "HSE06": 11.0, "DD-PBE0": 11.0, "HISS": 11.2, "HSE06, relaxed": 11.0}, "range_in_decades": 0.5}, "400 °C": {"prefactor_THz": 14.0, "log10_of_the_rate_per_second": {"r²SCAN": 11.2, "HSE06": 11.4, "DD-PBE0": 11.4, "HISS": 11.6, "HSE06, relaxed": 11.4}, "range_in_decades": 0.4}}, "notes": ["Its rates count the other saddle given too, while the barrier and the prefactor beside them are those of r²SCAN's highest alone. A height over it is from single points at both saddles, as the search left them, with spin tested only at a narrow gap. Relaxed HSE06 takes HSE06's."]}, {"hop": "the vacancy moves", "saddles_on_the_way": 2, "film's_change": {"furthest_move": "O by 2.12 Å", "move_over_0.5_Å": "2 O, 1 Zn and 1 In", "bonds_broken": "2 In–O and 3 Zn–O", "bonds_made": "2 In–O and 2 Zn–O"}, "saddle": {"its_unstable_mode_moves_most": "O", "moving_O's_metals": "Zn at 1.81 Å (3 O), Zn at 1.85 Å (3 O), Zn at 2.04 Å (4 O)", "atoms_within_3.5_Å_of_the_moving_O_xyz": "O 0.00 0.00 0.00; Zn -0.03 -0.44 -1.76; Zn -1.13 0.72 1.28; Zn 1.07 -1.28 1.18; Zn 0.43 2.81 -0.26; O 0.12 1.18 2.63; O 2.60 -0.12 1.44; O 1.61 -1.26 -2.29; O -2.92 0.29 1.46; O 1.14 -3.07 0.23", "imaginary_wavenumber_cm⁻¹": 94}, "end": {"metals_about_the_emptied_site": "InZn4"}, "end_over_the_start_eV": {"r²SCAN": -0.1, "HSE06": -0.11, "DD-PBE0": -0.11, "HISS": -0.24, "HSE06, relaxed": -0.1}, "barrier_eV": {"r²SCAN": 0.3, "HSE06": 0.32, "DD-PBE0": 0.33, "HISS": 0.3, "HSE06, relaxed": 0.33}, "barrier's_range_across_methods": {"eV": 0.03, "percent_of_their_mean": 10}, "zero-point_change_eV": 0.02, "rates": {"100 °C": {"prefactor_THz": 0.51, "log10_of_the_rate_per_second": {"r²SCAN": 7.6, "HSE06": 7.3, "DD-PBE0": 7.3, "HISS": 7.7, "HSE06, relaxed": 7.3}, "range_in_decades": 0.4}, "250 °C": {"prefactor_THz": 0.57, "log10_of_the_rate_per_second": {"r²SCAN": 8.8, "HSE06": 8.6, "DD-PBE0": 8.6, "HISS": 8.9, "HSE06, relaxed": 8.6}, "range_in_decades": 0.3}, "400 °C": {"prefactor_THz": 0.59, "log10_of_the_rate_per_second": {"r²SCAN": 9.5, "HSE06": 9.4, "DD-PBE0": 9.3, "HISS": 9.5, "HSE06, relaxed": 9.3}, "range_in_decades": 0.2}}}, {"hop": "the vacancy moves", "saddles_on_the_way": 2, "at_the_highest": "a rearrangement on the way", "film's_change": {"furthest_move": "O by 2.21 Å", "move_over_0.5_Å": "6 O, 2 Zn and 1 In", "bonds_broken": "2 In–O and 4 Zn–O", "bonds_made": "3 In–O and 6 Zn–O"}, "saddle": {"its_unstable_mode_moves_most": "O", "moving_O's_metals": "Zn at 2.01 Å (4 O), Zn at 2.16 Å (4 O), Zn at 2.16 Å (4 O), Zn at 2.34 Å (4 O), Zn at 2.34 Å (4 O)", "atoms_within_3.5_Å_of_the_moving_O_xyz": "O 0.00 0.00 0.00; Zn 1.22 1.21 1.05; Zn -1.04 -0.63 -1.78; Zn 0.68 -2.03 -0.25; Zn -0.30 -0.87 2.15; Zn 0.33 1.93 -1.28; O 2.17 1.64 -0.67; O -2.36 -1.57 -0.80; O 0.20 -2.68 1.53; O 0.00 -2.28 -2.21; O 0.44 2.35 2.49", "imaginary_wavenumber_cm⁻¹": 96}, "end": {"metals_about_the_emptied_site": "Zn3"}, "end_over_the_start_eV": {"r²SCAN": 0.22, "HSE06": 0.36, "DD-PBE0": 0.36, "HISS": 0.49, "HSE06, relaxed": 0.37}, "barrier_eV": {"r²SCAN": 0.52, "HSE06": 0.64, "DD-PBE0": 0.65, "HISS": 0.78, "HSE06, relaxed": 0.65}, "barrier's_range_across_methods": {"eV": 0.27, "percent_of_their_mean": 41}, "zero-point_change_eV": -0.05, "rates": {"100 °C": {"prefactor_THz": 7.1, "log10_of_the_rate_per_second": {"r²SCAN": 5.9, "HSE06": 4.2, "DD-PBE0": 4.1, "HISS": 2.3, "HSE06, relaxed": 4.0}, "range_in_decades": 3.6}, "250 °C": {"prefactor_THz": 5.8, "log10_of_the_rate_per_second": {"r²SCAN": 7.8, "HSE06": 6.6, "DD-PBE0": 6.5, "HISS": 5.2, "HSE06, relaxed": 6.5}, "range_in_decades": 2.6}, "400 °C": {"prefactor_THz": 5.4, "log10_of_the_rate_per_second": {"r²SCAN": 8.8, "HSE06": 7.9, "DD-PBE0": 7.9, "HISS": 6.9, "HSE06, relaxed": 7.8}, "range_in_decades": 2.0}}}]}, {"charge": "0", "start": {"vacant_O_site_in_the_perfect_film": {"its_metals_(and_how_many_O_each_has)": "Zn at 1.86 Å (4 O), Zn at 1.90 Å (4 O), Zn at 1.90 Å (4 O)", "Bader_charge_e": -1.26, "electron's_potential_energy_over_the_mean_at_O_eV": 0.43}, "trapped_electrons": {"of_the_highest_filled_level": "Zn with 3 O has 16% (and gains 0.47 e), Zn with 3 O has 13% (and gains 0.37 e), Zn with 3 O has 11% (and gains 0.29 e)", "closest_of_those_metals": "Zn–Zn at 2.44 Å, against 2.92 in the perfect film"}}, "search": "12 relaxations at neighbouring places, 15 NEBs and 13 saddles", "ionising": "It can give electrons to the conduction band. In r²SCAN the lowest such way found has its top 0.74 eV over the start. That is only an upper bound, and has no rate, since the band lies well over its true edge at this k-point. That way is lower than any hop that was found at this charge, so in r²SCAN it would probably ionise first.", "hops": [{"hop": "the vacancy moves", "saddles_on_the_way": 1, "film's_change": {"furthest_move": "O by 2.84 Å", "move_over_0.5_Å": "1 O and 1 Zn", "bonds_broken": "2 In–O and 1 Zn–O", "bonds_made": "3 Zn–O"}, "saddle": {"its_unstable_mode_moves_most": "O", "moving_O's_metals": "Zn at 1.91 Å (4 O), Zn at 1.93 Å (4 O), In at 2.32 Å (5 O)", "atoms_within_3.5_Å_of_the_moving_O_xyz": "O 0.00 0.00 0.00; Zn 0.56 -0.06 1.83; Zn -1.54 0.89 -0.76; In 1.60 1.21 -1.16; O -0.38 1.44 -2.29; Zn -2.41 -1.16 0.91; O -1.40 -0.72 2.45; O -1.93 2.09 0.81; O 2.51 -0.69 -1.56; In 0.23 2.89 1.10; O 1.21 -2.59 1.21; Zn 2.45 -1.98 -0.14; O 0.07 1.62 2.84; Zn -1.50 -2.48 -1.73", "imaginary_wavenumber_cm⁻¹": 130}, "end": {"trapped_electrons": {"of_the_highest_filled_level": "In with 4 O has 20% (and gains 0.67 e), In with 5 O has 12% (and gains 0.40 e)", "closest_of_those_metals": "In–In at 3.02 Å, against 3.67 in the perfect film"}, "metals_about_the_emptied_site": "In2Zn2"}, "end_over_the_start_eV": {"r²SCAN": 0.76, "HSE06": 0.75, "DD-PBE0": 0.76, "HISS": 0.83, "HSE06, relaxed": 0.76}, "barrier_eV": {"r²SCAN": 1.93, "HSE06": 2.14, "DD-PBE0": 2.18, "HISS": 2.55, "HSE06, relaxed": 2.15}, "barrier's_range_across_methods": {"eV": 0.62, "percent_of_their_mean": 28}, "zero-point_change_eV": -0.05, "rates": {"100 °C": {"prefactor_THz": 660.0, "log10_of_the_rate_per_second": {"HSE06": -14.1, "DD-PBE0": -14.7, "HISS": -19.7}, "range_in_decades": 5.6}, "250 °C": {"prefactor_THz": 610.0, "log10_of_the_rate_per_second": {"HSE06": -5.8, "DD-PBE0": -6.2, "HISS": -9.8}, "range_in_decades": 4.0}, "400 °C": {"prefactor_THz": 590.0, "log10_of_the_rate_per_second": {"HSE06": -1.2, "DD-PBE0": -1.6, "HISS": -4.3}, "range_in_decades": 3.1}}, "notes": ["At the saddle, in r²SCAN and relaxed HSE06, the highest filled level lies over the conduction edge or within 0.3 eV of it, so in a larger cell the band may take its electrons."]}]}], "note_on_the_runs": "A run of rough relaxations has up to four, with the time of all and the steps of the longest.", "run_times": ["rough r²SCAN relaxations of a search, in our DFT code, 6 runs (155 atoms): 153 to 265 s each on 8 vCPUs (AMD EPYC).", "rough r²SCAN bands, with their saddles and descents, in our DFT code, 35 runs (155 atoms): 95 to 1,216 s each on 8 vCPUs (AMD EPYC, Intel Xeon).", "r²SCAN saddle search and single point, in our DFT code, 4 runs (155 atoms): 177 to 265 s each on 8 vCPUs (AMD EPYC).", "single points in HSE06, DD-PBE0, HISS, with the search for lower states, in our DFT code, 8 runs (155 atoms): 636 to 6,996 s each on 16 vCPUs (AMD EPYC, Intel Xeon).", "HSE06 saddle search and single point, in our DFT code, 4 runs (155 atoms): 515 to 1,830 s each on 16 vCPUs (AMD EPYC, Intel Xeon).", "r²SCAN relaxation and single point, in our DFT code, 5 runs (155 atoms): 130 to 235 s each on 8 vCPUs (AMD EPYC, Intel Xeon).", "HSE06 relaxation and single point, in our DFT code, 4 runs (155 atoms): 411 to 1,347 s each on 16 vCPUs (AMD EPYC, Intel Xeon).", "the whole cell's rough r²SCAN force constants, by finite differences, in our DFT code, 6 runs (155 atoms): 8,766 to 11,602 s each on 4 vCPUs (AMD EPYC).", "the whole cell's rough r²SCAN force constants, by finite differences, in our DFT code (155 atoms): 162 s on one H100.", "single points in r²SCAN, HSE06, DD-PBE0, HISS, with the search for lower states, in our DFT code, 2 runs (155 atoms): 41 to 43 s each on one H100."]}